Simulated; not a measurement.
{"series": "Ni at the Σ5 (210)[001] symmetric tilt boundary of fcc metals", "what_changes": "the host", "about": "These values are gathered from the members' own records, and the series may have further members that aren't given here. A pair of members is compared in the methods that have both. The methods disagree on it if two put it in opposite orders, each by more than any stated margin, and it's otherwise too close to tell if one is within that margin. Signs are counted likewise. A percentage is null where the mean size is within the margin. Agreement between methods doesn't show that they're right.", "quantities": [{"quantity": "segregation energy, in eV: the guest's lowest form at the boundary less its lowest in the bulk, so negative where it's bound", "methods_and_checks": ["r²SCAN relaxations, from a learned potential's search, with the other methods as single points on those structures, scaled to their own lattices. They're at 0 K, with one guest in a small periodic cell. In our tests on 14 cases in metals, twice the area moved the lowest segregation energy by 0.04 eV on average (6% of the mean size, and at most 0.20 eV), and the change in the work of separation by 0.05 eV on average (5% of the mean size, and at most 0.39 eV). Harder searches on other potentials found a form over 0.05 eV lower, in the bulk or at the boundary, in none of 40 random cases, and on the faces in 1 of 40. This sort missed its lab check, of segregation energies in metals. Differences between guests' enthalpies in one metal were off by 0.43 eV, or 139% of their measured size. The median of three of our higher-energy boundaries stood for a polycrystal. Ours is the lowest site's energy at 0 K, while a measurement is made hot, and averages over many sites."], "members": [{"member": "Al", "note": "In our tests transition metals in aluminium still felt their images in cells of this size, so the values may be off by about 0.1 eV, which can be all of a weak binding.", "r²SCAN": -0.99, "PBEsol": -1.0, "RPBE": -0.85}, {"member": "Cu", "r²SCAN": 0.0, "PBEsol": 0.01, "RPBE": 0.0}, {"member": "Rh", "r²SCAN": -0.19, "PBEsol": -0.25, "RPBE": -0.19}, {"member": "Ag", "r²SCAN": -0.29, "PBEsol": -0.29, "RPBE": -0.26}], "agreement": {"margin": 0.05, "all methods": {"on_each_member's_sign": {"agree": 3, "disagree": 0, "too_close_to_tell": 1}, "on_each_pair's_order": {"agree": 5, "disagree": 0, "too_close_to_tell": 1}}, "PBEsol against r²SCAN": {"on_each_member's_sign": {"agree": 3, "disagree": 0, "too_close_to_tell": 1}, "on_each_pair's_order": {"agree": 5, "disagree": 0, "too_close_to_tell": 1}, "mean_difference": -0.015, "mean_absolute_difference_as_percent_of_the_mean_size": 5.4, "mean_absolute_difference_in_changes_between_members_as_percent_of_their_mean_size": 7.2}, "RPBE against r²SCAN": {"on_each_member's_sign": {"agree": 3, "disagree": 0, "too_close_to_tell": 1}, "on_each_pair's_order": {"agree": 6, "disagree": 0}, "mean_difference": 0.0425, "mean_absolute_difference_as_percent_of_the_mean_size": 11.6, "mean_absolute_difference_in_changes_between_members_as_percent_of_their_mean_size": 14.7}}}, {"quantity": "change in the ideal work of separation, in eV for each guest, when the boundary is parted into two free faces, with the guest in its lowest form on or just under either face", "methods_and_checks": ["r²SCAN relaxations, from a learned potential's search, with the other methods as single points on those structures, scaled to their own lattices. They're at 0 K, with one guest in a small periodic cell. In our tests on 14 cases in metals, twice the area moved the lowest segregation energy by 0.04 eV on average (6% of the mean size, and at most 0.20 eV), and the change in the work of separation by 0.05 eV on average (5% of the mean size, and at most 0.39 eV). Harder searches on other potentials found a form over 0.05 eV lower, in the bulk or at the boundary, in none of 40 random cases, and on the faces in 1 of 40. This sort passed its lab check, of the sign of a guest's effect on cohesion in metals. Most of those measurements are loose, and the size of the change is unchecked."], "members": [{"member": "Al", "note": "In our tests transition metals in aluminium still felt their images in cells of this size, so the values may be off by about 0.1 eV, which can be all of a weak binding.", "r²SCAN": 0.91, "PBEsol": 0.89, "RPBE": 0.74}, {"member": "Cu", "r²SCAN": 0.01, "PBEsol": 0.01, "RPBE": 0.01}, {"member": "Rh", "note": "In r²SCAN, on the faces, the cell without the guest is magnetic, which may be an artefact.", "r²SCAN": -0.22, "PBEsol": -0.18, "RPBE": -0.15}, {"member": "Ag", "r²SCAN": 0.2, "PBEsol": 0.22, "RPBE": 0.18}], "agreement": {"margin": 0.05, "all methods": {"on_each_member's_sign": {"agree": 3, "disagree": 0, "too_close_to_tell": 1}, "on_each_pair's_order": {"agree": 6, "disagree": 0}}, "PBEsol against r²SCAN": {"on_each_member's_sign": {"agree": 3, "disagree": 0, "too_close_to_tell": 1}, "on_each_pair's_order": {"agree": 6, "disagree": 0}, "mean_difference": 0.01, "mean_absolute_difference_as_percent_of_the_mean_size": 6.0, "mean_absolute_difference_in_changes_between_members_as_percent_of_their_mean_size": 5.6}, "RPBE against r²SCAN": {"on_each_member's_sign": {"agree": 3, "disagree": 0, "too_close_to_tell": 1}, "on_each_pair's_order": {"agree": 6, "disagree": 0}, "mean_difference": -0.03, "mean_absolute_difference_as_percent_of_the_mean_size": 19.4, "mean_absolute_difference_in_changes_between_members_as_percent_of_their_mean_size": 20.7}}}]}